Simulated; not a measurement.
{"material": "Pnma MoO₃(100) on Cc Cu₂GeSe₃(010)", "family": "junctions of semiconductors and insulators", "design": {"substrate": "Cu2GeSe3", "film": "MoO3", "fit": 1}, "method": "One abrupt interface between two stoichiometric slabs in vacuum, at 0 K, with the film strained to the substrate. Indices are on the axes of each space group's standard setting. Each crystal was relaxed beforehand in r²SCAN+rVV10 in VASP. The learned potential PET-MAD ranked its faces and endings, and with D3 chose the arrangement, and but for magnetic metals and some other magnets set the film's thinning and inner displacements and each slab's far face, which DFT holds as they are. r²SCAN+rVV10 in our DFT code (PAW, 480 eV, dipole correction) relaxed up to 6 Å on each side of the interface, and the same atoms of each slab alone, for up to three pairs of endings. The values are those of the pair with the highest work of separation less the cost of its two cuts, which is the potential's less what the bare slabs gain in DFT. Band edges are those of the unstrained bulk crystals in HSE06, plus any spin–orbit shift from r²SCAN in VASP, lined up by the atoms' potentials in each slab's middle, and followed to the interface along any field there.", "check_against_measurements": {"summary": "The valence offsets were compared with published measurements on 103 pairs, whatever face was measured, and the conduction offsets on 40, many of them derived from measured gaps. They were 0.91 and 0.93 eV off (root mean square). Half of the valence offsets were within 0.38 eV, but 19 missed by over 1 eV, and the worst by 3.9 eV. Sorted afterwards, those with a face that is said to be made neutral by a partly filled plane, or with a warning of a field, did no better than predicting no change, and those with a gap of over 6 eV were about 1.2 eV off. The work and the dipole are unchecked. About a fifth of the library was added after this comparison: most of its magnets, ordered alloys and semimetals, every crystal of over 24 atoms, and those with Pr, Nd or a noble gas.", "properties": {"valence offset": {"bar": "missed, with a mean error in a change of 0.92 eV, against a bar of 0.35 and 1.76 for predicting no change", "least_change_taken_as_resolved": "0.95 eV"}, "conduction offset": {"bar": "missed, with a mean error in a change of 0.70 eV, against a bar of 0.35 and 1.42 for predicting no change", "least_change_taken_as_resolved": "0.95 eV"}}}, "known_limit": "Our DFT code often warns that a k-mesh, which is shifted off Γ, lacks the crystal's symmetry. For 107 bulk crystals with that warning, the HSE06 gaps were within 0.1 eV of VASP's. Its effect on the slabs is untested.", "warnings": ["Nothing tests how far the two crystals would react in time, or whether this interface could be grown. Other faces, endings or oxygen contents can give very different values."], "caution": "Some of these results are doubtful; see the notes after them.", "substrate": {"formula": "Cu2GeSe3", "space_group": "Cc", "lattice_lengths_A": [6.754, 11.783, 6.797], "face": "(010)", "cells_in_the_ending": 1, "outer_planes_before_relaxing": "CuGeSe₂, Cu₂Se₂ at 1.9 Å", "on_the_relaxed_bare_face": "each element's outermost atom lies at a depth of 0.0 Å for Se, 0.8 Å for Ge and 0.8 Å for Cu", "hse06_gap_eV": 0.48, "r2scan_rvv10_gap_without_spin_orbit_coupling_eV": 0.08, "spin_orbit_coupling_included": true, "bare_ionisation_energy_eV": 5.32, "bare_electron_affinity_eV": 4.84}, "film": {"formula": "MoO3", "space_group": "Pnma", "lattice_lengths_A": [13.616, 3.687, 3.901], "face": "(100)", "cells_in_the_ending": 1, "outer_planes_before_relaxing": "O, MoO at 1.8 Å, O at 2.2 Å", "on_the_relaxed_bare_face": "each element's outermost atom lies at a depth of 0.0 Å for O and 1.7 Å for Mo", "note": "The lattice lengths are the unstrained crystal's, and the bare levels the strained film's.", "hse06_gap_eV": 3.2, "r2scan_rvv10_gap_without_spin_orbit_coupling_eV": 2.25, "spin_orbit_coupling_included": true, "bare_ionisation_energy_eV": 9.54, "bare_electron_affinity_eV": 6.34}, "fit": "6 cells of MoO₃(100) on 2 of Cu₂GeSe₃(010), with [001] along [101], in 86.7 Å² and 240 atoms; the film is strained by +0.8% and −0.3% in the plane and +0.1% along its normal", "values": {"valence_offset_eV": -2.72, "conduction_offset_eV": 0.0, "work_of_separation_J_per_m2": 0.43, "shortest_distance_across_A": 1.88, "interface_dipole_eV": 1.5, "alignment": "between types I and II, as the two conduction edges are nearly level"}, "standard_errors": {"valence_offset_eV": 0.2, "conduction_offset_eV": 0.2, "interface_dipole_eV": 0.2}, "definitions": {"valence_offset_eV": "The film's valence edge less the substrate's.", "conduction_offset_eV": "The film's conduction edge less the substrate's.", "work_of_separation_J_per_m2": "The energy to part the interface into two relaxed slabs, with the film still strained.", "shortest_distance_across_A": "The shortest distance between an atom of the substrate and one of the film.", "interface_dipole_eV": "How far joining raises the film's levels against the substrate's, from where a common vacuum level puts them.", "standard_errors": "Rough allowances for tied endings, a field in a slab, charge in r²SCAN's bands or a semimetal's gap on the k-mesh. They aren't statistical, and leave out the method's own error."}, "search": ["the learned potential PET-MAD, with D3's dispersion, relaxed 32 placings, and has a work of separation of 0.51 J/m² for this one", "Cu₂GeSe₃ ends, before relaxing and in one cell of its face, in CuGeSe₂, Cu₂Se₂ at 1.9 Å", "MoO₃ ends, before relaxing and in one cell of its face, in O, MoO at 1.8 Å, O at 2.2 Å"], "other_endings": [], "bonding": "shortest distance across 1.88 Å (O–Ge, the film's atom first); contacts within 1.17 times their covalent radii and 0.7 Å of both atoms' shortest: O–Ge 2.3 per nm² at 1.88–1.92 Å, O–Cu 2.3 per nm² at 1.96–1.97 Å", "structure": {"cell_A": [[-4.526, 6.421, 0.0], [-8.983, -6.421, 0.0], [0.0, 0.0, 57.6]], "symbols": "Se Se Cu Ge Cu Se Se Cu Ge Cu Se Se Se Se Cu Ge Cu Se Se Cu Ge Cu Se Se Se Se Cu Ge Cu Se Se Cu Ge Cu Se Se Se Se Cu Ge Cu Se Se Cu Ge Cu Se Se Se Se Cu Ge Cu Se Se Cu Ge Cu Se Se Se Se Cu Ge Cu Se Se Cu Ge Cu Se Se Se Se Cu Ge Cu Se Se Cu Ge Cu Se Se Se Se Cu Ge Cu Se Se Cu Ge Cu Se Se O Mo O O O O Mo O O Mo O O O O Mo O O Mo O O O O Mo O O Mo O O O O Mo O O Mo O O O O Mo O O Mo O O O O Mo O O Mo O O O O Mo O O Mo O O O O Mo O O Mo O O O O Mo O O Mo O O O O Mo O O Mo O O O O Mo O O Mo O O O O Mo O O Mo O O O O Mo O O Mo O O O O Mo O O Mo O O O O Mo O O Mo O O O O Mo O O Mo O O O O Mo O O Mo O O O O Mo O", "substrate_atoms": 96, "positions_from_the_learned_potential_A": [[-4.69, 3.98, 7.22], [-2.41, 0.84, 7.13], [-0.51, -0.23, 8.02], [-2.7, 3.0, 7.89], [-3.35, 0.12, 9.22], [-10.21, -2.31, 9.33], [-5.67, 0.87, 9.36], [-7.95, -3.13, 9.3], [-9.09, -6.27, 11.27], [-2.28, 3.2, 11.29], [-4.57, 4.08, 11.29], [-2.38, 0.82, 11.3], [-10.27, -2.38, 13.29], [-5.66, 0.86, 13.29], [-3.39, 0.0, 13.3], [-8.0, -3.07, 13.32], [-0.09, 0.03, 15.21], [-4.59, 4.08, 15.24], [-2.32, 0.86, 15.25], [-2.35, 3.24, 15.28], [-3.51, 0.14, 17.17], [-7.88, -3.21, 17.18], [-10.15, -2.35, 17.19], [-5.77, 0.83, 17.19], [-4.66, 4.04, 19.18], [-2.28, 0.86, 19.19], [-0.01, 0.0, 19.19], [-2.39, 3.35, 19.21], [-3.46, 0.03, 21.1], [-10.19, -2.35, 21.13], [-5.7, 0.86, 21.14], [-7.96, -3.18, 21.17], [-0.13, 0.14, 23.06], [-2.28, 3.21, 23.07], [-4.55, 4.07, 23.08], [-2.4, 0.83, 23.08], [-10.17, -2.28, 24.97], [-5.75, 0.8, 25.12], [-3.49, -0.08, 25.02], [-7.94, -3.03, 25.16], [-0.1, 0.07, 26.83], [-4.5, 4.12, 26.83], [-2.31, 0.88, 26.83], [-2.29, 3.24, 26.84], [-3.42, 0.07, 28.75], [-8.28, -3.4, 28.72], [-10.51, -2.56, 28.95], [-5.56, 0.97, 28.96], [-6.92, -2.44, 7.22], [-9.17, 0.84, 7.13], [-7.26, -0.23, 8.02], [-4.93, -3.42, 7.89], [-10.11, 0.12, 9.22], [-3.46, -2.31, 9.33], [-7.9, -5.55, 9.36], [-5.72, 3.29, 9.3], [-6.86, 0.15, 11.27], [-4.51, -3.22, 11.29], [-6.8, -2.35, 11.29], [-9.14, 0.82, 11.3], [-3.51, -2.38, 13.29], [-7.89, -5.56, 13.29], [-10.15, 0.0, 13.3], [-5.77, 3.35, 13.32], [-6.84, 0.03, 15.21], [-6.81, -2.35, 15.24], [-9.08, 0.86, 15.25], [-4.58, -3.18, 15.28], [-10.26, 0.14, 17.17], [-5.65, 3.21, 17.18], [-3.4, -2.35, 17.19], [-8.0, -5.6, 17.19], [-6.89, -2.38, 19.18], [-9.04, 0.86, 19.19], [-6.77, 0.0, 19.19], [-4.62, -3.07, 19.21], [-10.22, 0.03, 21.1], [-3.44, -2.35, 21.13], [-7.93, -5.56, 21.14], [-5.73, 3.24, 21.17], [-6.88, 0.14, 23.06], [-4.51, -3.21, 23.07], [-6.78, -2.35, 23.08], [-9.15, 0.83, 23.08], [-3.56, -2.45, 25.11], [-7.81, -5.52, 25.01], [-9.99, 0.11, 25.24], [-5.81, 3.31, 25.08], [-6.85, 0.03, 27.23], [-6.82, -2.37, 27.15], [-9.11, 0.86, 27.31], [-4.54, -3.15, 27.24], [-10.62, -0.24, 28.86], [-5.63, 3.33, 28.73], [-3.28, -2.24, 29.02], [-8.24, -5.79, 28.92], [-12.22, -1.08, 50.47], [-12.33, -0.93, 48.82], [-8.8, -5.94, 48.61], [-4.66, 4.17, 48.27], [-9.89, -4.38, 46.45], [-1.23, -0.7, 46.14], [-2.23, 0.72, 45.92], [-2.32, 0.86, 44.26], [-8.68, -6.09, 43.65], [-13.11, 0.18, 41.98], [-9.86, -4.46, 41.77], [-1.28, -0.64, 41.45], [-8.76, -6.0, 39.64], [-4.7, 4.25, 39.32], [-1.46, -0.39, 39.1], [-1.37, -0.54, 37.44], [-12.25, -1.08, 36.83], [-12.36, -0.97, 35.17], [-8.82, -5.96, 34.91], [-4.68, 4.17, 34.55], [-9.94, -4.44, 32.55], [-1.25, -0.69, 32.25], [-2.28, 0.68, 32.09], [-2.51, 0.74, 30.32], [-9.96, -4.29, 50.47], [-10.07, -4.14, 48.82], [-11.06, -2.73, 48.61], [-2.4, 0.96, 48.27], [-12.16, -1.17, 46.45], [-3.5, 2.51, 46.14], [-4.49, 3.93, 45.92], [-4.59, 4.07, 44.26], [-10.94, -2.88, 43.65], [-10.84, -3.03, 41.98], [-12.12, -1.25, 41.77], [-3.54, 2.57, 41.45], [-11.02, -2.78, 39.64], [-2.44, 1.04, 39.32], [-3.72, 2.82, 39.1], [-3.63, 2.67, 37.44], [-9.98, -4.29, 36.83], [-10.1, -4.18, 35.18], [-11.1, -2.76, 34.91], [-2.4, 0.94, 34.55], [-12.16, -1.19, 32.59], [-3.49, 2.49, 32.28], [-4.51, 3.88, 32.13], [-4.69, 4.01, 30.43], [-6.23, 3.2, 50.47], [-6.34, 3.35, 48.82], [-2.81, -1.66, 48.61], [-7.66, 2.03, 48.27], [-3.91, -0.1, 46.45], [-4.23, -2.84, 46.14], [-5.22, -1.43, 45.92], [-5.32, -1.28, 44.26], [-2.69, -1.81, 43.65], [-7.12, 4.46, 41.98], [-3.87, -0.18, 41.77], [-4.27, -2.78, 41.45], [-2.77, -1.71, 39.64], [-7.7, 2.11, 39.32], [-4.46, -2.53, 39.1], [-4.36, -2.69, 37.44], [-6.26, 3.21, 36.83], [-6.34, 3.35, 35.18], [-2.81, -1.65, 34.92], [-7.66, 2.04, 34.62], [-3.88, -0.11, 32.64], [-4.23, -2.86, 32.5], [-5.29, -1.48, 32.34], [-5.66, -1.49, 30.7], [-3.97, -0.01, 50.47], [-4.08, 0.14, 48.82], [-5.08, 1.55, 48.61], [-5.4, -1.18, 48.27], [-6.17, 3.11, 46.45], [-6.49, 0.37, 46.14], [-7.48, 1.79, 45.92], [-7.58, 1.93, 44.26], [-4.95, 1.4, 43.65], [-4.85, 1.25, 41.98], [-6.13, 3.03, 41.77], [-6.54, 0.43, 41.45], [-5.03, 1.5, 39.64], [-5.43, -1.1, 39.32], [-6.72, 0.68, 39.1], [-6.62, 0.53, 37.44], [-4.0, -0.01, 36.83], [-4.07, 0.13, 35.18], [-5.06, 1.56, 34.92], [-5.4, -1.17, 34.62], [-6.16, 3.09, 32.65], [-6.49, 0.35, 32.51], [-7.52, 1.75, 32.32], [-7.86, 1.74, 30.67], [-9.23, 1.06, 50.47], [-9.34, 1.21, 48.82], [-5.81, -3.8, 48.61], [-10.65, -0.11, 48.27], [-6.9, -2.24, 46.45], [-7.22, -4.98, 46.14], [-8.22, -3.57, 45.92], [-8.31, -3.42, 44.26], [-5.68, -3.95, 43.65], [-10.11, 2.32, 41.98], [-6.87, -2.32, 41.77], [-7.27, -4.92, 41.45], [-5.77, -3.86, 39.64], [-10.69, -0.03, 39.32], [-7.45, -4.67, 39.1], [-7.35, -4.83, 37.44], [-9.25, 1.06, 36.83], [-9.34, 1.21, 35.18], [-5.85, -3.82, 34.97], [-10.69, -0.15, 34.54], [-6.91, -2.29, 32.97], [-7.23, -5.03, 32.49], [-8.2, -3.61, 32.36], [-8.02, -3.19, 30.71], [-6.97, -2.15, 50.47], [-7.07, -2.0, 48.82], [-8.07, -0.59, 48.61], [-8.39, -3.33, 48.27], [-9.16, 0.97, 46.45], [-9.49, -1.77, 46.14], [-10.48, -0.36, 45.92], [-10.57, -0.21, 44.26], [-7.95, -0.74, 43.65], [-7.85, -0.89, 41.98], [-9.13, 0.89, 41.77], [-9.53, -1.71, 41.45], [-8.03, -0.64, 39.64], [-8.43, -3.24, 39.32], [-9.71, -1.46, 39.1], [-9.62, -1.62, 37.44], [-6.99, -2.15, 36.83], [-7.1, -2.01, 35.18], [-8.11, -0.6, 34.96], [-8.46, -3.35, 34.56], [-9.17, 0.95, 32.95], [-9.5, -1.79, 32.48], [-10.46, -0.37, 32.4], [-10.24, 0.06, 30.66]], "relaxed_positions_A": [[-4.69, 3.98, 7.22], [-2.41, 0.84, 7.13], [-0.51, -0.23, 8.02], [-2.7, 3.0, 7.89], [-3.35, 0.12, 9.22], [-10.21, -2.31, 9.33], [-5.67, 0.87, 9.36], [-7.95, -3.13, 9.3], [-9.09, -6.27, 11.27], [-2.28, 3.2, 11.29], [-4.57, 4.08, 11.29], [-2.38, 0.82, 11.3], [-10.27, -2.38, 13.29], [-5.66, 0.86, 13.29], [-3.39, 0.0, 13.3], [-8.0, -3.07, 13.32], [-0.09, 0.03, 15.21], [-4.59, 4.08, 15.24], [-2.32, 0.86, 15.25], [-2.35, 3.24, 15.28], [-3.51, 0.14, 17.17], [-7.88, -3.21, 17.18], [-10.15, -2.35, 17.19], [-5.77, 0.83, 17.19], [-4.66, 4.04, 19.18], [-2.28, 0.86, 19.19], [-0.01, 0.0, 19.19], [-2.39, 3.35, 19.21], [-3.46, 0.03, 21.1], [-10.19, -2.35, 21.13], [-5.7, 0.86, 21.14], [-7.96, -3.18, 21.17], [-0.13, 0.14, 23.06], [-2.28, 3.21, 23.07], [-4.55, 4.07, 23.08], [-2.4, 0.83, 23.08], [-10.2, -2.29, 24.98], [-5.74, 0.81, 25.13], [-3.49, -0.06, 25.03], [-7.95, -3.03, 25.16], [-0.11, 0.04, 26.81], [-4.53, 4.11, 26.85], [-2.3, 0.9, 26.85], [-2.33, 3.25, 26.86], [-3.39, 0.1, 28.8], [-8.27, -3.38, 28.72], [-10.5, -2.55, 28.95], [-5.54, 1.0, 28.96], [-6.92, -2.44, 7.22], [-9.17, 0.84, 7.13], [-7.26, -0.23, 8.02], [-4.93, -3.42, 7.89], [-10.11, 0.12, 9.22], [-3.46, -2.31, 9.33], [-7.9, -5.55, 9.36], [-5.72, 3.29, 9.3], [-6.86, 0.15, 11.27], [-4.51, -3.22, 11.29], [-6.8, -2.35, 11.29], [-9.14, 0.82, 11.3], [-3.51, -2.38, 13.29], [-7.89, -5.56, 13.29], [-10.15, 0.0, 13.3], [-5.77, 3.35, 13.32], [-6.84, 0.03, 15.21], [-6.81, -2.35, 15.24], [-9.08, 0.86, 15.25], [-4.58, -3.18, 15.28], [-10.26, 0.14, 17.17], [-5.65, 3.21, 17.18], [-3.4, -2.35, 17.19], [-8.0, -5.6, 17.19], [-6.89, -2.38, 19.18], [-9.04, 0.86, 19.19], [-6.77, 0.0, 19.19], [-4.62, -3.07, 19.21], [-10.22, 0.03, 21.1], [-3.44, -2.35, 21.13], [-7.93, -5.56, 21.14], [-5.73, 3.24, 21.17], [-6.88, 0.14, 23.06], [-4.51, -3.21, 23.07], [-6.78, -2.35, 23.08], [-9.15, 0.83, 23.08], [-3.57, -2.43, 25.11], [-7.81, -5.53, 25.02], [-10.03, 0.09, 25.21], [-5.83, 3.32, 25.07], [-6.83, 0.04, 27.22], [-6.81, -2.35, 27.14], [-9.1, 0.88, 27.27], [-4.53, -3.12, 27.25], [-10.61, -0.22, 28.8], [-5.58, 3.36, 28.83], [-3.25, -2.22, 29.03], [-8.25, -5.77, 28.91], [-12.23, -1.11, 50.43], [-12.34, -0.96, 48.77], [-8.81, -5.97, 48.56], [-4.67, 4.14, 48.23], [-9.9, -4.41, 46.4], [-1.24, -0.73, 46.09], [-2.23, 0.69, 45.87], [-2.33, 0.83, 44.21], [-8.69, -6.12, 43.6], [-13.11, 0.15, 41.93], [-9.87, -4.49, 41.72], [-1.29, -0.67, 41.4], [-8.77, -6.02, 39.59], [-4.71, 4.22, 39.27], [-1.47, -0.42, 39.05], [-1.37, -0.57, 37.39], [-12.25, -1.1, 36.78], [-12.37, -0.97, 35.12], [-8.84, -5.97, 34.9], [-4.69, 4.17, 34.52], [-9.94, -4.45, 32.63], [-1.28, -0.7, 32.28], [-2.3, 0.7, 32.16], [-2.53, 0.77, 30.38], [-9.97, -4.32, 50.43], [-10.07, -4.17, 48.77], [-11.07, -2.76, 48.56], [-2.41, 0.93, 48.23], [-12.16, -1.2, 46.4], [-3.5, 2.48, 46.09], [-4.5, 3.9, 45.87], [-4.59, 4.04, 44.21], [-10.95, -2.91, 43.6], [-10.85, -3.06, 41.93], [-12.13, -1.28, 41.72], [-3.55, 2.54, 41.4], [-11.03, -2.81, 39.59], [-2.45, 1.01, 39.27], [-3.73, 2.79, 39.05], [-3.64, 2.64, 37.39], [-9.99, -4.31, 36.78], [-10.11, -4.18, 35.12], [-11.12, -2.77, 34.9], [-2.42, 0.93, 34.49], [-12.16, -1.21, 32.67], [-3.51, 2.48, 32.31], [-4.53, 3.9, 32.18], [-4.71, 4.0, 30.48], [-6.24, 3.17, 50.43], [-6.35, 3.32, 48.77], [-2.82, -1.69, 48.56], [-7.67, 2.0, 48.23], [-3.91, -0.13, 46.4], [-4.24, -2.87, 46.09], [-5.23, -1.45, 45.87], [-5.32, -1.31, 44.21], [-2.7, -1.84, 43.6], [-7.12, 4.43, 41.93], [-3.88, -0.21, 41.72], [-4.28, -2.81, 41.4], [-2.78, -1.74, 39.59], [-7.7, 2.08, 39.27], [-4.46, -2.56, 39.05], [-4.37, -2.71, 37.39], [-6.27, 3.18, 36.78], [-6.36, 3.33, 35.12], [-2.82, -1.66, 34.91], [-7.69, 2.04, 34.63], [-3.91, -0.14, 32.72], [-4.25, -2.87, 32.48], [-5.31, -1.45, 32.29], [-5.64, -1.49, 30.65], [-3.98, -0.04, 50.43], [-4.09, 0.11, 48.77], [-5.08, 1.52, 48.56], [-5.4, -1.21, 48.23], [-6.18, 3.08, 46.4], [-6.5, 0.34, 46.09], [-7.49, 1.76, 45.87], [-7.59, 1.9, 44.21], [-4.96, 1.37, 43.6], [-4.86, 1.22, 41.93], [-6.14, 3.0, 41.72], [-6.54, 0.4, 41.4], [-5.04, 1.47, 39.59], [-5.44, -1.13, 39.27], [-6.73, 0.65, 39.05], [-6.63, 0.5, 37.39], [-4.0, -0.03, 36.78], [-4.09, 0.12, 35.12], [-5.07, 1.55, 34.91], [-5.43, -1.17, 34.62], [-6.16, 3.07, 32.75], [-6.51, 0.35, 32.49], [-7.55, 1.78, 32.29], [-7.83, 1.76, 30.64], [-9.24, 1.03, 50.43], [-9.34, 1.18, 48.77], [-5.81, -3.83, 48.56], [-10.66, -0.14, 48.23], [-6.91, -2.27, 46.4], [-7.23, -5.01, 46.09], [-8.22, -3.59, 45.87], [-8.32, -3.45, 44.21], [-5.69, -3.98, 43.6], [-10.12, 2.29, 41.93], [-6.87, -2.35, 41.72], [-7.28, -4.95, 41.4], [-5.77, -3.88, 39.59], [-10.7, -0.06, 39.27], [-7.46, -4.7, 39.05], [-7.36, -4.85, 37.39], [-9.26, 1.04, 36.78], [-9.37, 1.2, 35.13], [-5.87, -3.83, 34.94], [-10.71, -0.15, 34.53], [-6.91, -2.31, 32.94], [-7.25, -5.04, 32.44], [-8.23, -3.58, 32.31], [-8.02, -3.2, 30.66], [-6.97, -2.18, 50.43], [-7.08, -2.03, 48.77], [-8.08, -0.62, 48.56], [-8.4, -3.35, 48.23], [-9.17, 0.94, 46.4], [-9.49, -1.8, 46.09], [-10.49, -0.38, 45.87], [-10.58, -0.24, 44.21], [-7.95, -0.77, 43.6], [-7.85, -0.92, 41.93], [-9.14, 0.86, 41.72], [-9.54, -1.74, 41.4], [-8.03, -0.67, 39.59], [-8.44, -3.27, 39.27], [-9.72, -1.49, 39.05], [-9.62, -1.64, 37.39], [-7.0, -2.17, 36.78], [-7.11, -2.01, 35.12], [-8.12, -0.61, 34.94], [-8.47, -3.35, 34.55], [-9.17, 0.91, 32.93], [-9.53, -1.79, 32.4], [-10.49, -0.33, 32.33], [-10.25, 0.08, 30.62]], "largest_force_eV_per_A": 0.06}, "notes_on_the_results": {"warnings": ["In r²SCAN's narrower gaps the two crystals' bands overlap, so charge that passes between them may make the offsets too small."]}, "run_times": ["structure search with the learned potential PET-MAD and D3 (240 atoms): 843 s on 16 vCPUs (AMD EPYC).", "r²SCAN+rVV10 potentials and edges of a bulk crystal in our DFT code, 2 runs (12 to 16 atoms): 6 to 21 s each on 16 vCPUs (AMD EPYC).", "HSE06 band edges of a bulk crystal in our DFT code, 2 runs (12 to 16 atoms): 13 to 28 s each on 16 vCPUs (AMD EPYC, Intel Xeon).", "r²SCAN+rVV10 relaxation of a slab in our DFT code, 3 runs (96 to 240 atoms): 233 to 2,498 s each on 16 vCPUs (AMD EPYC, Intel Xeon).", "r²SCAN+rVV10 single point of a slab in our DFT code, 3 runs (96 to 240 atoms): 98 to 714 s each on 16 vCPUs (AMD EPYC, Intel Xeon)."]}